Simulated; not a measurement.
{"material": "F-43m InP(111)B on P6₃/mmc WS₂(0001)", "family": "junctions of semiconductors and insulators", "design": {"substrate": "WS2", "film": "InP", "fit": 1}, "method": "One abrupt interface between two stoichiometric slabs in vacuum, at 0 K, with the film strained to the substrate. Indices are on the axes of each space group's standard setting. Each crystal was relaxed beforehand in r²SCAN+rVV10 in VASP. The learned potential PET-MAD ranked its faces and endings, and with D3 chose the arrangement, and but for magnetic metals and some other magnets set the film's thinning and inner displacements and each slab's far face, which DFT holds as they are. r²SCAN+rVV10 in our DFT code (PAW, 480 eV, dipole correction) relaxed up to 6 Å on each side of the interface, and the same atoms of each slab alone, for up to three pairs of endings. The values are those of the pair with the highest work of separation less the cost of its two cuts, which is the potential's less what the bare slabs gain in DFT. Band edges are those of the unstrained bulk crystals in HSE06, plus any spin–orbit shift from r²SCAN in VASP, lined up by the atoms' potentials in each slab's middle, and followed to the interface along any field there.", "check_against_measurements": {"summary": "The valence offsets were compared with published measurements on 103 pairs, whatever face was measured, and the conduction offsets on 40, many of them derived from measured gaps. They were 0.91 and 0.93 eV off (root mean square). Half of the valence offsets were within 0.38 eV, but 19 missed by over 1 eV, and the worst by 3.9 eV. Sorted afterwards, those with a face that is said to be made neutral by a partly filled plane, or with a warning of a field, did no better than predicting no change, and those with a gap of over 6 eV were about 1.2 eV off. The work and the dipole are unchecked. About a fifth of the library was added after this comparison: most of its magnets, ordered alloys and semimetals, every crystal of over 24 atoms, and those with Pr, Nd or a noble gas.", "properties": {"valence offset": {"bar": "missed, with a mean error in a change of 0.92 eV, against a bar of 0.35 and 1.76 for predicting no change", "least_change_taken_as_resolved": "0.95 eV"}, "conduction offset": {"bar": "missed, with a mean error in a change of 0.70 eV, against a bar of 0.35 and 1.42 for predicting no change", "least_change_taken_as_resolved": "0.95 eV"}}}, "known_limit": "Our DFT code often warns that a k-mesh, which is shifted off Γ, lacks the crystal's symmetry. For 107 bulk crystals with that warning, the HSE06 gaps were within 0.1 eV of VASP's. Its effect on the slabs is untested.", "warnings": ["Nothing tests how far the two crystals would react in time, or whether this interface could be grown. Other faces, endings or oxygen contents can give very different values."], "caution": "Some of these results are doubtful; see the notes after them.", "substrate": {"formula": "WS2", "space_group": "P6_3/mmc", "lattice_lengths_A": [3.167, 3.167, 12.419], "face": "(0001)", "cells_in_the_ending": 1, "outer_planes_before_relaxing": "S, W at 1.6 Å", "on_the_relaxed_bare_face": "each element's outermost atom lies at a depth of 0.0 Å for S and 1.6 Å for W", "hse06_gap_eV": 1.5, "r2scan_rvv10_gap_without_spin_orbit_coupling_eV": 1.11, "spin_orbit_coupling_included": true, "bare_ionisation_energy_eV": 5.45, "bare_electron_affinity_eV": 3.95}, "film": {"formula": "InP", "space_group": "F-43m", "lattice_lengths_A": [5.886, 5.886, 5.886], "face": "(111)B", "cells_in_the_ending": 4, "outer_planes_before_relaxing": "In, P₄ at 2.5 Å", "on_the_relaxed_bare_face": "each element's outermost atom lies at a depth of 0.0 Å for In and 1.0 Å for P", "note": "The lattice lengths are the unstrained crystal's, and the bare levels the strained film's.", "hse06_gap_eV": 1.38, "r2scan_rvv10_gap_without_spin_orbit_coupling_eV": 1.06, "spin_orbit_coupling_included": true, "bare_ionisation_energy_eV": 5.13, "bare_electron_affinity_eV": 3.74}, "fit": "4 cells of InP(111)B on 7 of WS₂(0001), with [1-10] along [5-4-10], in 60.8 Å² and 140 atoms; the film is strained by +0.7% and +0.7% in the plane and −0.4% along its normal", "values": {"valence_offset_eV": 0.62, "conduction_offset_eV": 0.5, "work_of_separation_J_per_m2": 0.31, "shortest_distance_across_A": 2.88, "interface_dipole_eV": 0.29, "alignment": "staggered (type II), with the lower conduction edge in WS₂ and the higher valence edge in InP"}, "standard_errors": {}, "definitions": {"valence_offset_eV": "The film's valence edge less the substrate's.", "conduction_offset_eV": "The film's conduction edge less the substrate's.", "work_of_separation_J_per_m2": "The energy to part the interface into two relaxed slabs, with the film still strained.", "shortest_distance_across_A": "The shortest distance between an atom of the substrate and one of the film.", "interface_dipole_eV": "How far joining raises the film's levels against the substrate's, from where a common vacuum level puts them."}, "search": ["the learned potential PET-MAD, with D3's dispersion, relaxed 32 placings of 2 pairs of endings, and has a work of separation of 0.42 J/m² for this one", "WS₂ ends, before relaxing and in one cell of its face, in S, W at 1.6 Å", "InP(111)B is made neutral by a partly filled outer plane, and ends, before relaxing and in 4 cells of its face, in In, P₄ at 2.5 Å"], "other_endings": ["in the same DFT with InP ending in P₃, In₄ at 0.8 Å, which ranks 0.15 J/m² behind: valence offset −0.63 eV, conduction offset −0.76 eV, dipole +0.27 eV and work of separation 0.29 J/m², with a bare ionisation energy of 6.36 eV for InP and P–S nearest across (its joined cell's furthest atom, of In, moved 0.50 Å; less sure, for next to no gap in the joined cell, states deep in a bare slab's gap and a rearranged bare slab)"], "bonding": "shortest distance across 2.88 Å (In–S, the film's atom first); contacts within 1.17 times their covalent radii and 0.7 Å of both atoms' shortest: In–S 1.6 per nm² at 2.88 Å", "structure": {"cell_A": [[-1.584, 8.229, 0.0], [-6.335, -5.486, 0.0], [0.0, 0.0, 60.48]], "symbols": "S W S S W S S W S S W S S W S S W S S W S S W S S W S S W S S W S S W S S W S S W S S W S S W S S W S S W S S W S S W S S W S S W S S W S S W S S W S S W S S W S S W S In In In P P P P In In In In P P P P In In In In P P P P In In In In P P P P In In In In P P P P In In In In P P P P In In In In P P P P In", "substrate_atoms": 84, "positions_from_the_learned_potential_A": [[-3.17, -1.83, 7.34], [-4.75, -0.92, 8.9], [-3.17, -1.83, 10.47], [-4.75, -0.91, 13.52], [-3.17, -1.83, 15.08], [-4.75, -0.91, 16.64], [-3.17, -1.83, 19.73], [-4.75, -0.91, 21.29], [-3.17, -1.83, 22.85], [-3.18, 0.02, 25.86], [-1.58, -0.9, 27.39], [-3.16, 0.01, 28.98], [-4.75, 0.91, 7.34], [-6.34, 1.83, 8.9], [-4.75, 0.91, 10.47], [-6.33, 1.83, 13.52], [-4.75, 0.91, 15.08], [-6.33, 1.83, 16.64], [-4.75, 0.91, 19.73], [-6.33, 1.83, 21.29], [-4.75, 0.91, 22.85], [-4.75, 2.75, 25.86], [-3.16, 1.85, 27.43], [-4.75, 2.76, 28.98], [-1.58, 0.91, 7.34], [-3.17, 1.83, 8.9], [-1.58, 0.91, 10.47], [-3.17, 1.83, 13.52], [-1.58, 0.91, 15.08], [-3.17, 1.83, 16.64], [-1.58, 0.91, 19.73], [-3.17, 1.83, 21.29], [-1.58, 0.91, 22.85], [-1.58, 2.76, 25.87], [-6.34, -3.65, 27.43], [-1.58, 2.76, 29.0], [-3.17, 3.66, 7.34], [-4.75, 4.57, 8.9], [-3.17, 3.66, 10.47], [-4.75, 4.57, 13.52], [-3.17, 3.66, 15.08], [-4.75, 4.57, 16.64], [-3.17, 3.66, 19.73], [-4.75, 4.57, 21.29], [-3.17, 3.66, 22.85], [-3.17, 5.49, 25.86], [-1.57, 4.59, 27.43], [-3.18, 5.51, 28.96], [-6.33, 3.66, 7.34], [-6.34, -3.66, 8.9], [-6.33, 3.66, 10.47], [-6.33, -3.66, 13.52], [-6.33, 3.66, 15.08], [-6.33, -3.66, 16.64], [-6.33, 3.66, 19.73], [-6.33, -3.66, 21.29], [-6.33, 3.66, 22.85], [-4.76, -2.73, 25.86], [-4.77, 4.58, 27.42], [-4.76, -2.74, 29.0], [-6.33, -1.83, 7.34], [-1.58, 4.57, 8.9], [-6.33, -1.83, 10.47], [-1.58, 4.57, 13.52], [-6.33, -1.83, 15.08], [-1.58, 4.57, 16.64], [-6.33, -1.83, 19.73], [-1.58, 4.57, 21.29], [-6.33, -1.83, 22.85], [-6.33, 0.01, 25.87], [-4.75, -0.91, 27.43], [-6.33, 0.01, 29.0], [-1.58, 6.4, 7.34], [-1.58, -0.92, 8.9], [-1.58, 6.4, 10.47], [-1.58, -0.91, 13.52], [-1.58, 6.4, 15.08], [-1.58, -0.91, 16.64], [-1.58, 6.4, 19.73], [-1.58, -0.91, 21.29], [-1.58, 6.4, 22.85], [-6.33, -5.47, 25.85], [-6.33, 1.83, 27.42], [-1.58, 8.23, 28.98], [-3.24, 0.47, 53.14], [-4.09, 4.89, 53.14], [-7.49, 1.95, 53.14], [-1.59, 4.97, 53.03], [-0.89, 1.32, 53.03], [-4.42, -1.73, 53.03], [-4.94, 2.43, 52.97], [-0.97, 1.08, 50.44], [-1.76, 5.17, 50.44], [-4.94, 2.44, 50.36], [-4.17, -1.68, 50.44], [-5.73, 0.14, 49.57], [-4.95, -3.96, 49.57], [-1.77, -1.22, 49.58], [-2.56, 2.9, 49.57], [-4.94, -3.96, 47.02], [-5.73, 0.15, 47.02], [-2.57, 2.89, 47.02], [-1.78, -1.22, 47.02], [-3.36, 0.61, 46.19], [-4.15, 4.72, 46.19], [-7.32, 1.98, 46.19], [-6.53, -2.14, 46.19], [-4.15, 4.72, 43.64], [-3.36, 0.61, 43.64], [-6.53, -2.14, 43.64], [-7.32, 1.98, 43.64], [-0.98, 1.06, 42.81], [-1.78, 5.18, 42.81], [-4.94, 2.44, 42.81], [-4.15, -1.68, 42.81], [-1.78, 5.18, 40.25], [-0.98, 1.06, 40.25], [-4.15, -1.68, 40.25], [-4.94, 2.44, 40.25], [-4.94, -3.96, 39.42], [-5.74, 0.15, 39.42], [-2.57, 2.89, 39.42], [-1.78, -1.22, 39.42], [-5.73, 0.15, 36.87], [-4.94, -3.96, 36.87], [-1.78, -1.22, 36.87], [-2.57, 2.89, 36.87], [-4.15, 4.72, 36.12], [-3.36, 0.61, 36.13], [-6.52, -2.14, 35.85], [-7.31, 1.98, 36.13], [-3.46, 0.7, 33.59], [-4.19, 4.57, 33.58], [-7.19, 2.0, 33.59], [-6.53, -2.13, 33.12], [-1.87, 5.3, 32.66], [-1.04, 0.92, 32.66], [-3.98, -1.66, 32.66], [-4.95, 2.42, 32.51], [-1.79, -1.21, 31.26]], "relaxed_positions_A": [[-3.17, -1.83, 7.34], [-4.75, -0.92, 8.9], [-3.17, -1.83, 10.47], [-4.75, -0.91, 13.52], [-3.17, -1.83, 15.08], [-4.75, -0.91, 16.64], [-3.17, -1.83, 19.73], [-4.75, -0.91, 21.29], [-3.17, -1.83, 22.85], [-3.17, 0.02, 25.93], [-1.58, -0.9, 27.48], [-3.17, 0.02, 29.05], [-4.75, 0.91, 7.34], [-6.34, 1.83, 8.9], [-4.75, 0.91, 10.47], [-6.33, 1.83, 13.52], [-4.75, 0.91, 15.08], [-6.33, 1.83, 16.64], [-4.75, 0.91, 19.73], [-6.33, 1.83, 21.29], [-4.75, 0.91, 22.85], [-4.75, 2.76, 25.92], [-3.17, 1.85, 27.49], [-4.75, 2.76, 29.05], [-1.58, 0.91, 7.34], [-3.17, 1.83, 8.9], [-1.58, 0.91, 10.47], [-3.17, 1.83, 13.52], [-1.58, 0.91, 15.08], [-3.17, 1.83, 16.64], [-1.58, 0.91, 19.73], [-3.17, 1.83, 21.29], [-1.58, 0.91, 22.85], [-1.58, 2.76, 25.93], [-6.34, -3.64, 27.49], [-1.59, 2.76, 29.07], [-3.17, 3.66, 7.34], [-4.75, 4.57, 8.9], [-3.17, 3.66, 10.47], [-4.75, 4.57, 13.52], [-3.17, 3.66, 15.08], [-4.75, 4.57, 16.64], [-3.17, 3.66, 19.73], [-4.75, 4.57, 21.29], [-3.17, 3.66, 22.85], [-3.17, 5.5, 25.93], [-1.58, 4.58, 27.49], [-3.18, 5.5, 29.03], [-6.33, 3.66, 7.34], [-6.34, -3.66, 8.9], [-6.33, 3.66, 10.47], [-6.33, -3.66, 13.52], [-6.33, 3.66, 15.08], [-6.33, -3.66, 16.64], [-6.33, 3.66, 19.73], [-6.33, -3.66, 21.29], [-6.33, 3.66, 22.85], [-4.76, -2.73, 25.93], [-4.77, 4.58, 27.48], [-4.76, -2.74, 29.06], [-6.33, -1.83, 7.34], [-1.58, 4.57, 8.9], [-6.33, -1.83, 10.47], [-1.58, 4.57, 13.52], [-6.33, -1.83, 15.08], [-1.58, 4.57, 16.64], [-6.33, -1.83, 19.73], [-1.58, 4.57, 21.29], [-6.33, -1.83, 22.85], [-6.33, 0.01, 25.93], [-4.75, -0.91, 27.5], [-6.33, 0.02, 29.07], [-1.58, 6.4, 7.34], [-1.58, -0.92, 8.9], [-1.58, 6.4, 10.47], [-1.58, -0.91, 13.52], [-1.58, 6.4, 15.08], [-1.58, -0.91, 16.64], [-1.58, 6.4, 19.73], [-1.58, -0.91, 21.29], [-1.58, 6.4, 22.85], [-6.33, -5.47, 25.93], [-6.33, 1.84, 27.49], [-1.57, 8.24, 29.05], [-3.24, 0.47, 53.22], [-4.08, 4.88, 53.23], [-7.48, 1.94, 53.22], [-1.58, 4.97, 53.12], [-0.89, 1.32, 53.11], [-4.41, -1.74, 53.12], [-4.93, 2.43, 53.05], [-0.97, 1.08, 50.52], [-1.76, 5.16, 50.53], [-4.93, 2.43, 50.44], [-4.16, -1.69, 50.53], [-5.73, 0.14, 49.66], [-4.94, -3.97, 49.65], [-1.77, -1.23, 49.67], [-2.55, 2.89, 49.65], [-4.94, -3.97, 47.11], [-5.73, 0.15, 47.11], [-2.56, 2.89, 47.11], [-1.77, -1.23, 47.11], [-3.35, 0.6, 46.28], [-4.15, 4.72, 46.28], [-7.31, 1.97, 46.28], [-6.52, -2.14, 46.28], [-4.15, 4.72, 43.73], [-3.35, 0.6, 43.73], [-6.52, -2.14, 43.73], [-7.31, 1.97, 43.73], [-0.98, 1.06, 42.89], [-1.77, 5.18, 42.89], [-4.94, 2.43, 42.89], [-4.15, -1.68, 42.89], [-1.77, 5.18, 40.34], [-0.98, 1.06, 40.34], [-4.15, -1.68, 40.34], [-4.94, 2.43, 40.34], [-4.94, -3.97, 39.51], [-5.73, 0.15, 39.51], [-2.56, 2.89, 39.51], [-1.77, -1.23, 39.51], [-5.73, 0.15, 36.96], [-4.94, -3.97, 36.96], [-1.77, -1.23, 36.96], [-2.56, 2.89, 36.96], [-4.15, 4.71, 36.19], [-3.36, 0.61, 36.19], [-6.52, -2.14, 35.93], [-7.31, 1.98, 36.19], [-3.48, 0.72, 33.67], [-4.2, 4.54, 33.67], [-7.15, 2.0, 33.68], [-6.53, -2.16, 33.24], [-1.86, 5.28, 32.76], [-1.04, 0.9, 32.74], [-4.01, -1.67, 32.76], [-4.95, 2.42, 32.51], [-1.79, -1.26, 31.5]], "largest_force_eV_per_A": 0.028}, "notes_on_the_results": {"warnings": ["InP's bare levels, and so the dipole, are those of its partly filled plane, and may be far from a real surface's. So may the line-up, where the crystals hardly bond.", "The joined cell has rearranged, moving an atom of W in WS₂ by 1.8 Å and an atom of In in InP by 2.7 Å, and another search could end elsewhere.", "Alone, the slab of WS₂ has rearranged, moving an atom of S by 1.8 Å, much as in the joined cell. Its bare levels are that slab's, and the work is measured against it.", "Alone, the slab of InP has rearranged, moving an atom of In by 2.7 Å. Its bare levels are that slab's, and the work is measured against it."]}, "run_times": ["structure search with the learned potential PET-MAD and D3 (140 atoms): 308 s on 16 vCPUs (AMD EPYC).", "r²SCAN+rVV10 potentials and edges of a bulk crystal in our DFT code, 2 runs (2 to 6 atoms): 7 to 13 s each on 16 vCPUs (AMD EPYC, Intel Xeon).", "HSE06 band edges of a bulk crystal in our DFT code, 2 runs (2 to 6 atoms): 10 to 19 s each on 16 vCPUs (AMD EPYC, Intel Xeon).", "r²SCAN+rVV10 relaxation of a slab in our DFT code, 5 runs (56 to 140 atoms): 41 to 380 s each on 16 vCPUs (AMD EPYC, Intel Xeon).", "r²SCAN+rVV10 single point of a slab in our DFT code, 5 runs (56 to 140 atoms): 36 to 231 s each on 16 vCPUs (AMD EPYC, Intel Xeon)."]}